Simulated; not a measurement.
{"formula": "Sr7Ru4O19", "space_group": "C2/m", "property": "phonon spectrum", "method": {"name": "harmonic phonons by finite displacements in r²SCAN", "program": "The DFT code for the forces and phonopy 4.13 for the interpolation, with our own scripts for the force constants and sums", "known_error": "In our tests on crystals that r²SCAN makes magnetic metals, the highest optical frequency at Γ, without any longitudinal shift, was typically 4% from the measured one and at worst 19% (12 crystals), but it gave a stable ferromagnet (hcp Co) a large imaginary mode in two programs."}, "notes": ["The force constants are from frozen waves at 6 distinct wavevectors, on a superlattice that is at least 11 Å across. The softest waves were calculated again with more k-points.", "The electrons are smeared by 0.15 eV, which weakens any anomaly that comes from the Fermi surface.", "The sums over the modes are given whether or not the crystal survives to each temperature, and leave out anharmonicity, thermal expansion, the electrons' part and the spins' part.", "The k-points can move a metal's low modes far: in our tests a denser mesh raised one by half in one metal, and made a large imaginary one real in another.", "The spectrum is that of this magnetic state, and weak moments that the real metal lacks could hide an instability.", "An instability that the Fermi surface causes between the calculated wavevectors could be missed, as could a weak one to a uniform strain.", "The Debye temperature is that of a Debye spectrum with the same mean frequency, and can lie far from the usual one, which rests on the sound waves.", "The dispersion's lines are in the reciprocal axes of the conventional cell, and run from Γ up to the wave that doubles the primitive cell. A point with * is interpolated, which is least sure for the lowest branches, and can make a real mode imaginary.", "Wavevectors q are in the reciprocal axes of the conventional cell.", "The remaining notes are on the crystal's structure and ground state.", "Without a U, r²SCAN can turn an insulating oxide or halide with moments into a metal.", "r²SCAN can give a metal moments that are too large, or that the real one lacks, and can choose the wrong order."], "caution": "Some of these results are doubtful; see the notes after them.", "values": {"has_imaginary_modes": false, "highest_frequency_cm-1": 757, "optical_frequencies_at_gamma_cm-1": [44, 64, 81, 82, 83, 92, 95, 98, 100, 103, 107, 110, 110, 114, 114, 115, 126, 128, 129, 130, 131, 135, 137, 137, 137, 153, 159, 164, 168, 170, 175, 187, 191, 195, 213, 214, 219, 224, 233, 249, 254, 264, 280, 284, 300, 301, 303, 310, 310, 322, 326, 336, 339, 344, 358, 360, 366, 371, 376, 388, 398, 412, 413, 414, 420, 430, 434, 441, 522, 544, 544, 548, 555, 572, 572, 591, 595, 614, 619, 621, 633, 649, 653, 673, 712, 738, 756], "frequencies_at_zone_boundary_cm-1": {"q = (1, 0, 0)": [32, 50, 63, 69, 71, 76, 82, 88, 90, 97, 99, 103, 103, 103, 109, 114, 115, 117, 121, 125, 126, 128, 131, 132, 138, 146, 148, 149, 152, 155, 164, 166, 178, 178, 183, 183, 213, 213, 216, 219, 227, 233, 241, 249, 256, 277, 279, 292, 302, 303, 303, 316, 323, 331, 344, 348, 350, 354, 359, 372, 375, 380, 393, 396, 399, 408, 412, 418, 421, 426, 445, 521, 541, 545, 548, 556, 558, 572, 588, 604, 605, 618, 622, 636, 645, 665, 683, 722, 735, 748], "q = (0, 0, 1/2)": [32, 43, 51, 54, 58, 68, 73, 80, 85, 92, 96, 97, 98, 107, 109, 114, 114, 118, 124, 125, 125, 126, 130, 133, 134, 139, 140, 141, 142, 151, 162, 170, 171, 175, 191, 192, 207, 208, 208, 222, 227, 229, 246, 254, 263, 282, 285, 298, 300, 304, 308, 313, 317, 329, 340, 343, 345, 350, 360, 367, 369, 372, 395, 398, 411, 412, 414, 422, 424, 433, 444, 520, 546, 547, 548, 564, 572, 572, 585, 608, 612, 614, 619, 633, 648, 651, 674, 707, 740, 757], "q = (1, 0, 1/2)": [37, 45, 60, 66, 72, 78, 87, 87, 88, 89, 97, 98, 100, 108, 114, 115, 118, 119, 121, 126, 127, 127, 128, 136, 138, 144, 145, 146, 150, 157, 168, 169, 179, 181, 186, 187, 199, 211, 214, 220, 227, 237, 244, 247, 249, 272, 282, 295, 300, 302, 307, 312, 325, 334, 343, 344, 354, 356, 362, 367, 376, 377, 392, 400, 401, 410, 411, 415, 418, 428, 443, 523, 542, 543, 546, 560, 569, 570, 593, 595, 599, 623, 624, 635, 648, 665, 678, 713, 741, 750], "q = (1/2, 1/2, 0)": [66, 73, 77, 80, 82, 88, 92, 94, 95, 101, 101, 103, 105, 108, 115, 115, 117, 118, 118, 124, 125, 132, 132, 143, 144, 151, 153, 156, 159, 167, 174, 179, 183, 186, 188, 202, 214, 217, 224, 227, 228, 239, 248, 263, 267, 270, 273, 275, 277, 299, 320, 322, 326, 338, 341, 351, 354, 359, 365, 368, 370, 376, 390, 391, 399, 413, 424, 426, 429, 432, 438, 514, 543, 547, 559, 565, 576, 579, 589, 599, 610, 612, 616, 651, 672, 672, 701, 702, 708, 715], "q = (1/2, 1/2, 1/2)": [72, 72, 80, 80, 86, 88, 91, 91, 93, 95, 103, 103, 104, 109, 110, 110, 114, 119, 120, 121, 124, 129, 132, 145, 151, 152, 152, 165, 165, 170, 175, 176, 181, 183, 189, 198, 215, 216, 217, 233, 233, 237, 243, 260, 269, 270, 274, 276, 278, 297, 318, 324, 327, 341, 346, 350, 354, 356, 364, 367, 370, 375, 388, 391, 401, 418, 422, 424, 430, 432, 435, 512, 547, 548, 557, 569, 570, 579, 592, 606, 607, 612, 616, 648, 673, 676, 688, 692, 715, 723]}, "dispersion_cm-1": {"(ζ, 0, 0)": {"ζ = 0": [0, 0, 0, 44, 64, 81, 82, 83, 92, 95, 98, 100, 103, 107, 110, 110, 114, 114, 115, 126, 128, 129, 130, 131, 135, 137, 137, 137, 153, 159, 164, 168, 170, 175, 187, 191, 195, 213, 214, 219, 224, 233, 249, 254, 264, 280, 284, 300, 301, 303, 310, 310, 322, 326, 336, 339, 344, 358, 360, 366, 371, 376, 388, 398, 412, 413, 414, 420, 430, 434, 441, 522, 544, 544, 548, 555, 572, 572, 591, 595, 614, 619, 621, 633, 649, 653, 673, 712, 738, 756], "ζ = 1/2*": [25, 41, 56, 58, 65, 75, 80, 88, 90, 94, 97, 99, 100, 105, 109, 109, 117, 118, 120, 123, 127, 128, 130, 131, 139, 141, 143, 143, 152, 157, 162, 167, 175, 177, 182, 188, 207, 212, 215, 221, 222, 234, 244, 253, 259, 278, 282, 295, 303, 304, 306, 314, 319, 330, 341, 345, 348, 356, 357, 368, 372, 378, 390, 397, 404, 413, 415, 418, 425, 429, 444, 521, 543, 544, 547, 555, 565, 573, 589, 601, 609, 619, 620, 635, 647, 659, 678, 715, 740, 751], "ζ = 1": [32, 50, 63, 69, 71, 76, 82, 88, 90, 97, 99, 103, 103, 103, 109, 114, 115, 117, 121, 125, 126, 128, 131, 132, 138, 146, 148, 149, 152, 155, 164, 166, 178, 178, 183, 183, 213, 213, 216, 219, 227, 233, 241, 249, 256, 277, 279, 292, 302, 303, 303, 316, 323, 331, 344, 348, 350, 354, 359, 372, 375, 380, 393, 396, 399, 408, 412, 418, 421, 426, 445, 521, 541, 545, 548, 556, 558, 572, 588, 604, 605, 618, 622, 636, 645, 665, 683, 722, 735, 748]}, "(0, ζ, 0)": {"ζ = 0": [0, 0, 0, 44, 64, 81, 82, 83, 92, 95, 98, 100, 103, 107, 110, 110, 114, 114, 115, 126, 128, 129, 130, 131, 135, 137, 137, 137, 153, 159, 164, 168, 170, 175, 187, 191, 195, 213, 214, 219, 224, 233, 249, 254, 264, 280, 284, 300, 301, 303, 310, 310, 322, 326, 336, 339, 344, 358, 360, 366, 371, 376, 388, 398, 412, 413, 414, 420, 430, 434, 441, 522, 544, 544, 548, 555, 572, 572, 591, 595, 614, 619, 621, 633, 649, 653, 673, 712, 738, 756], "ζ = 1/2*": [65, 76, 76, 84, 85, 88, 92, 93, 95, 101, 102, 103, 106, 110, 111, 113, 115, 117, 120, 122, 125, 127, 137, 140, 144, 153, 155, 158, 161, 162, 173, 179, 181, 186, 188, 200, 215, 220, 222, 226, 230, 239, 247, 261, 265, 271, 273, 276, 280, 301, 317, 322, 331, 336, 345, 346, 357, 358, 364, 369, 370, 375, 390, 392, 399, 416, 422, 424, 431, 431, 438, 515, 543, 544, 563, 565, 574, 579, 593, 600, 605, 612, 615, 651, 669, 677, 696, 708, 708, 713], "ζ = 1": [32, 50, 63, 69, 71, 76, 82, 88, 90, 97, 99, 103, 103, 103, 109, 114, 115, 117, 121, 125, 126, 128, 131, 132, 138, 146, 148, 149, 152, 155, 164, 166, 178, 178, 183, 183, 213, 213, 216, 219, 227, 233, 241, 249, 256, 277, 279, 292, 302, 303, 303, 316, 323, 331, 344, 348, 350, 354, 359, 372, 375, 380, 393, 396, 399, 408, 412, 418, 421, 426, 445, 521, 541, 545, 548, 556, 558, 572, 588, 604, 605, 618, 622, 636, 645, 665, 683, 722, 735, 748]}, "(0, 0, ζ)": {"ζ = 0": [0, 0, 0, 44, 64, 81, 82, 83, 92, 95, 98, 100, 103, 107, 110, 110, 114, 114, 115, 126, 128, 129, 130, 131, 135, 137, 137, 137, 153, 159, 164, 168, 170, 175, 187, 191, 195, 213, 214, 219, 224, 233, 249, 254, 264, 280, 284, 300, 301, 303, 310, 310, 322, 326, 336, 339, 344, 358, 360, 366, 371, 376, 388, 398, 412, 413, 414, 420, 430, 434, 441, 522, 544, 544, 548, 555, 572, 572, 591, 595, 614, 619, 621, 633, 649, 653, 673, 712, 738, 756], "ζ = 1/4*": [22, 27, 45, 46, 62, 67, 73, 83, 91, 93, 95, 98, 102, 110, 110, 112, 115, 118, 119, 123, 127, 127, 131, 133, 134, 135, 137, 140, 149, 153, 164, 169, 170, 179, 184, 194, 201, 210, 213, 219, 226, 231, 247, 254, 264, 280, 284, 299, 302, 302, 309, 312, 319, 328, 338, 340, 345, 356, 359, 366, 370, 374, 392, 398, 410, 414, 414, 421, 427, 433, 443, 521, 545, 546, 548, 559, 572, 572, 587, 602, 612, 619, 619, 633, 649, 652, 674, 710, 739, 756], "ζ = 1/2": [32, 43, 51, 54, 58, 68, 73, 80, 85, 92, 96, 97, 98, 107, 109, 114, 114, 118, 124, 125, 125, 126, 130, 133, 134, 139, 140, 141, 142, 151, 162, 170, 171, 175, 191, 192, 207, 208, 208, 222, 227, 229, 246, 254, 263, 282, 285, 298, 300, 304, 308, 313, 317, 329, 340, 343, 345, 350, 360, 367, 369, 372, 395, 398, 411, 412, 414, 422, 424, 433, 444, 520, 546, 547, 548, 564, 572, 572, 585, 608, 612, 614, 619, 633, 648, 651, 674, 707, 740, 757]}}, "density_of_states": {"bin_width_cm-1": 40, "percent_of_modes": [0, 5, 15, 12, 8, 7, 6, 5, 8, 6, 7, 1, 1, 4, 5, 4, 3, 2, 2]}, "mean_frequency_cm-1": 306, "mean_frequency_by_element_cm-1": {"Sr": 122, "Ru": 259, "O": 384}, "debye_temperature_of_the_mean_frequency_K": 587, "widest_gap_cm-1": 67, "branch_groups": [{"branches": 71, "range_cm-1": [0, 445], "kinetic_energy_percent": {"O": 56, "Sr": 30, "Ru": 15}}, {"branches": 1, "range_cm-1": [512, 523], "kinetic_energy_percent": {"O": 95}}, {"branches": 18, "range_cm-1": [541, 757], "kinetic_energy_percent": {"O": 92}}], "zero_point_energy_meV_per_atom": 56.9, "vibrational_free_energy_meV_per_atom": {"50 K": 57, "100 K": 54, "200 K": 42, "298 K": 22, "600 K": -78, "1000 K": -268}, "vibrational_entropy_J_per_K_mol_atoms": {"50 K": 2.0, "100 K": 6.9, "200 K": 16.2, "298 K": 23.6, "600 K": 39.1, "1000 K": 51.3}, "isochoric_heat_capacity_J_per_K_mol_atoms": {"50 K": 4.4, "100 K": 10.0, "200 K": 16.8, "298 K": 20.2, "600 K": 23.5, "1000 K": 24.4}, "isochoric_specific_heat_at_298_K_J_per_g_K": 0.459, "mean_on_site_force_constant_N_per_m": {"Sr": 90, "Ru": 579, "O": 170}, "rms_displacement_along_one_axis_at_298_K_Å": {"Sr": 0.09, "Ru": 0.064, "O": 0.105}, "rms_displacement_along_one_axis_at_0_K_Å": {"Sr": 0.042, "Ru": 0.031, "O": 0.062}, "rms_displacement_by_axis_at_298_K_Å": {"Sr": {"a": 0.09, "b": 0.096, "c": 0.084}, "Ru": {"a": 0.062, "b": 0.066, "c": 0.064}, "O": {"a": 0.099, "b": 0.112, "c": 0.102}}}, "structure": {"cell": {"a": 13.576, "b": 5.548, "c": 10.345, "beta": 98.58}, "sites": [["Sr", "2a", 0, 0, 0], ["Sr", "4i", 0.0793, 0, 0.6687], ["Sr", "4i", 0.2988, 0, 0.9086], ["Sr", "4i", 0.3616, 0, 0.5495], ["Ru", "4i", 0.1729, 0, 0.2847], ["Ru", "4i", 0.4634, 0, 0.1783], ["O", "2b", 0, 0.5, 0], ["O", "4i", 0.1042, 0, 0.433], ["O", "4i", 0.1989, 0, 0.119], ["O", "4i", 0.4513, 0, 0.355], ["O", "8j", 0.0704, 0.2551, 0.216], ["O", "8j", 0.1276, 0.2558, 0.8748], ["O", "8j", 0.2405, 0.2605, 0.6518]], "relaxed_in": "r²SCAN", "starting_structure": "a guess, made by putting other elements into another crystal's structure, and relaxing or resizing it with learned potentials"}, "ground_state": {"method": "r²SCAN", "program": "dft", "energy_above_hull_meV_per_atom": 0, "magnetic_order": "antiferromagnetic"}, "notes_on_the_results": {"notes": ["The zone's boundary is listed only where a wave doubles the cell. The softest mode there has 68% of its kinetic energy on O, 18% on Ru and 14% on Sr. O moves furthest.", "It's calculated as a metal, without LO–TO splitting, so if the real crystal has a gap, the top of each band of modes may be too low.", "The forces are those of its calculated antiferromagnetic order at 0 K.", "The remaining notes are on the crystal's structure and ground state.", "The ground state leaves out spin–orbit coupling, which is strong on Ru, and can change or remove the moments, and with them the order and any gap."]}, "run_times": {"this_property": ["r²SCAN single point, 266 runs (spin-polarised): from 73 s (60 atoms, 60 k-points) to 8.9 min (60 atoms, 120 k-points) on 16 vCPUs, summing to 17 h.", "r²SCAN single point, 58 runs (120 atoms, 60 k-points, spin-polarised): 3.6 to 5.9 min each on 32 vCPUs (AMD EPYC), summing to 4.3 h.", "phonopy, phonon spectrum and thermal properties from given force constants (30 atoms): 17 s on 4 vCPUs (Intel Xeon).", "phonopy, phonon density of states from given force constants (30 atoms): 3 s on 4 vCPUs (Intel Xeon).", "phonopy, phonon dispersion from given force constants (30 atoms): 3 s on 4 vCPUs (Intel Xeon).", "Together these used 410 vCPU-hours."]}}